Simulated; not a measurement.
{"material": "Fm-3m LaN(100) on I4/mcm Ba₃TiS₅(001)", "family": "junctions of semiconductors and insulators", "design": {"substrate": "Ba3TiS5", "film": "LaN", "fit": 1}, "method": "One abrupt interface between two stoichiometric slabs in vacuum, at 0 K, with the film strained to the substrate. Indices are on the axes of each space group's standard setting. Each crystal was relaxed beforehand in r²SCAN+rVV10 in VASP. The learned potential PET-MAD ranked its faces and endings, and with D3 chose the arrangement, and but for magnetic metals and some other magnets set the film's thinning and inner displacements and each slab's far face, which DFT holds as they are. r²SCAN+rVV10 in our DFT code (PAW, 480 eV, dipole correction) relaxed up to 6 Å on each side of the interface, and the same atoms of each slab alone, for up to three pairs of endings. The values are those of the pair with the highest work of separation less the cost of its two cuts, which is the potential's less what the bare slabs gain in DFT. Band edges are those of the unstrained bulk crystals in HSE06, plus any spin–orbit shift from r²SCAN in VASP, lined up by the atoms' potentials in each slab's middle, and followed to the interface along any field there.", "check_against_measurements": {"summary": "The valence offsets were compared with published measurements on 103 pairs, whatever face was measured, and the conduction offsets on 40, many of them derived from measured gaps. They were 0.91 and 0.93 eV off (root mean square). Half of the valence offsets were within 0.38 eV, but 19 missed by over 1 eV, and the worst by 3.9 eV. Sorted afterwards, those with a face that is said to be made neutral by a partly filled plane, or with a warning of a field, did no better than predicting no change, and those with a gap of over 6 eV were about 1.2 eV off. The work and the dipole are unchecked. About a fifth of the library was added after this comparison: most of its magnets, ordered alloys and semimetals, every crystal of over 24 atoms, and those with Pr, Nd or a noble gas.", "properties": {"valence offset": {"bar": "missed, with a mean error in a change of 0.92 eV, against a bar of 0.35 and 1.76 for predicting no change", "least_change_taken_as_resolved": "0.95 eV"}, "conduction offset": {"bar": "missed, with a mean error in a change of 0.70 eV, against a bar of 0.35 and 1.42 for predicting no change", "least_change_taken_as_resolved": "0.95 eV"}}}, "known_limit": "Our DFT code often warns that a k-mesh, which is shifted off Γ, lacks the crystal's symmetry. For 107 bulk crystals with that warning, the HSE06 gaps were within 0.1 eV of VASP's. Its effect on the slabs is untested.", "warnings": ["Nothing tests how far the two crystals would react in time, or whether this interface could be grown. Other faces, endings or oxygen contents can give very different values."], "caution": "Some of these results are doubtful; see the notes after them.", "substrate": {"formula": "Ba3TiS5", "space_group": "I4/mcm", "lattice_lengths_A": [8.427, 8.427, 13.868], "face": "(001)", "cells_in_the_ending": 1, "outer_planes_before_relaxing": "Ba₂S, S₄ at 2.1 Å (the cut goes through a plane of Ba₄S₂, and leaves it partly filled, with Ba₂S)", "on_the_relaxed_bare_face": "each element's outermost atom lies at a depth of 0.0 Å for S, 0.3 Å for Ba and 3.6 Å for Ti", "hse06_gap_eV": 2.2, "r2scan_rvv10_gap_without_spin_orbit_coupling_eV": 1.65, "spin_orbit_coupling_included": true, "bare_ionisation_energy_eV": 3.78, "bare_electron_affinity_eV": 1.57}, "film": {"formula": "LaN", "space_group": "Fm-3m", "lattice_lengths_A": [5.29, 5.29, 5.29], "face": "(100)", "cells_in_the_ending": 1, "outer_planes_before_relaxing": "LaN, LaN at 2.6 Å", "on_the_relaxed_bare_face": "each element's outermost atom lies at a depth of 0.0 Å for La and 0.1 Å for N", "note": "The lattice lengths are the unstrained crystal's, and the bare levels the strained film's.", "hse06_gap_eV": 0.64, "r2scan_rvv10_gap_without_spin_orbit_coupling_eV": 0.13, "spin_orbit_coupling_included": true, "bare_ionisation_energy_eV": 3.47, "bare_electron_affinity_eV": 2.83}, "fit": "5 cells of LaN(100) on 1 of Ba₃TiS₅(001), with [031] along [100], in 71.0 Å² and 144 atoms; the film is strained by +0.8% and +0.8% in the plane and −0.2% along its normal", "values": {"valence_offset_eV": 0.17, "conduction_offset_eV": -1.4, "work_of_separation_J_per_m2": 0.57, "shortest_distance_across_A": 2.8, "interface_dipole_eV": -0.13, "alignment": "straddling (type I), with the lower conduction edge in LaN and the higher valence edge in LaN"}, "standard_errors": {}, "definitions": {"valence_offset_eV": "The film's valence edge less the substrate's.", "conduction_offset_eV": "The film's conduction edge less the substrate's.", "work_of_separation_J_per_m2": "The energy to part the interface into two relaxed slabs, with the film still strained.", "shortest_distance_across_A": "The shortest distance between an atom of the substrate and one of the film.", "interface_dipole_eV": "How far joining raises the film's levels against the substrate's, from where a common vacuum level puts them."}, "search": ["the learned potential PET-MAD, with D3's dispersion, relaxed 32 placings, and has a work of separation of 0.64 J/m² for this one", "Ba₃TiS₅ ends, before relaxing and in one cell of its face, in Ba₂S, S₄ at 2.1 Å (the cut goes through a plane of Ba₄S₂, and leaves it partly filled, with Ba₂S)", "LaN ends, before relaxing and in one cell of its face, in LaN, LaN at 2.6 Å"], "other_endings": [], "bonding": "shortest distance across 2.80 Å (La–S, the film's atom first); contacts within 1.17 times their covalent radii and 0.7 Å of both atoms' shortest: La–S 1.4 per nm² at 2.80 Å, N–Ba 2.8 per nm² at 2.88–2.90 Å", "structure": {"cell_A": [[8.427, 0.0, 0.0], [0.0, 8.427, 0.0], [0.0, 0.0, 57.6]], "symbols": "Ba Ba S S S S S Ba Ba Ti Ti S S S S Ba Ba Ba Ba S S S S S S Ba Ba Ti Ti S S S S Ba Ba Ba Ba S S S S S S Ba Ba Ti Ti S S S S Ba Ba S La N La N La N La N La N La N La N La N La N La N La N La N La N La N La N La N La N La N La N La N La N La N La N La N La N La N La N La N La N La N La N La N La N La N La N La N La N La N La N La N La N La N La N La N La N", "substrate_atoms": 54, "positions_from_the_learned_potential_A": [[3.47, 6.87, 7.01], [1.35, 3.05, 7.12], [3.98, 4.1, 6.73], [1.26, 5.57, 8.91], [2.66, 0.92, 8.87], [7.3, 2.8, 9.06], [5.56, 7.11, 9.12], [4.33, 4.19, 10.32], [8.39, 0.0, 10.61], [4.16, 8.4, 10.3], [0.04, 4.24, 10.3], [2.99, 7.15, 11.74], [1.36, 3.02, 11.66], [5.36, 1.31, 11.66], [7.19, 5.41, 11.73], [7.07, 2.85, 13.8], [1.36, 5.57, 13.8], [5.57, 7.07, 13.8], [2.85, 1.36, 13.8], [0.0, 0.0, 13.8], [4.21, 4.21, 13.8], [5.47, 1.26, 15.9], [7.17, 5.47, 15.9], [2.96, 7.17, 15.9], [1.26, 2.96, 15.9], [0.0, 0.0, 17.26], [4.21, 4.21, 17.26], [0.0, 4.21, 17.26], [4.21, 0.0, 17.26], [7.17, 2.96, 18.62], [5.47, 7.17, 18.62], [1.26, 5.47, 18.62], [2.96, 1.26, 18.62], [2.85, 7.07, 20.73], [5.57, 1.36, 20.73], [1.36, 2.85, 20.73], [7.07, 5.57, 20.73], [4.21, 4.21, 20.73], [0.0, 0.0, 20.73], [1.35, 5.31, 22.93], [3.05, 1.39, 22.87], [7.13, 3.01, 22.78], [5.38, 7.17, 22.77], [4.36, 4.27, 24.04], [8.37, 0.02, 23.94], [4.24, 0.04, 24.22], [8.34, 4.18, 24.27], [2.69, 7.47, 25.52], [0.8, 2.75, 25.81], [5.65, 1.17, 25.53], [7.2, 5.7, 25.44], [1.34, 5.44, 27.21], [3.16, 1.56, 27.23], [4.08, 4.36, 27.23], [2.36, 7.71, 50.87], [1.52, 5.17, 50.78], [1.52, 5.18, 48.36], [2.36, 7.71, 48.44], [2.36, 7.71, 45.78], [1.52, 5.18, 45.78], [1.52, 5.18, 43.14], [2.36, 7.71, 43.14], [2.36, 7.71, 40.5], [1.52, 5.18, 40.5], [1.52, 5.18, 37.86], [2.36, 7.71, 37.86], [2.36, 7.71, 35.22], [1.52, 5.18, 35.22], [1.52, 5.14, 32.61], [2.36, 7.7, 32.59], [2.37, 7.69, 30.21], [1.43, 5.28, 30.09], [4.05, 4.33, 50.87], [3.21, 1.8, 50.78], [3.21, 1.81, 48.36], [4.05, 4.34, 48.44], [4.05, 4.34, 45.78], [3.2, 1.81, 45.78], [3.2, 1.81, 43.14], [4.05, 4.34, 43.14], [4.05, 4.34, 40.5], [3.2, 1.81, 40.5], [3.2, 1.81, 37.86], [4.05, 4.34, 37.86], [4.05, 4.34, 35.22], [3.2, 1.81, 35.22], [3.22, 1.84, 32.61], [4.03, 4.32, 32.63], [4.14, 4.31, 29.98], [3.26, 1.79, 30.1], [7.42, 6.02, 50.87], [6.58, 3.48, 50.78], [6.58, 3.49, 48.36], [7.42, 6.02, 48.44], [7.42, 6.02, 45.78], [6.57, 3.49, 45.78], [6.57, 3.49, 43.14], [7.42, 6.02, 43.14], [7.42, 6.02, 40.5], [6.57, 3.49, 40.5], [6.57, 3.49, 37.86], [7.42, 6.02, 37.86], [7.42, 6.02, 35.22], [6.57, 3.49, 35.22], [6.55, 3.49, 32.66], [7.42, 6.04, 32.59], [7.37, 6.01, 30.13], [6.66, 3.56, 30.27], [0.68, 2.65, 50.87], [8.27, 0.11, 50.78], [8.26, 0.12, 48.36], [0.67, 2.65, 48.44], [0.68, 2.65, 45.78], [8.26, 0.12, 45.78], [8.26, 0.12, 43.14], [0.68, 2.65, 43.14], [0.68, 2.65, 40.5], [8.26, 0.12, 40.5], [8.26, 0.12, 37.86], [0.68, 2.65, 37.86], [0.68, 2.65, 35.22], [8.26, 0.12, 35.22], [8.25, 0.11, 32.66], [0.7, 2.66, 32.56], [0.59, 2.63, 30.12], [8.32, 0.17, 30.23], [5.73, 0.96, 50.87], [4.9, 6.86, 50.78], [4.89, 6.86, 48.36], [5.73, 0.97, 48.44], [5.73, 0.96, 45.78], [4.89, 6.86, 45.78], [4.89, 6.86, 43.14], [5.73, 0.96, 43.14], [5.73, 0.96, 40.5], [4.89, 6.86, 40.5], [4.89, 6.86, 37.86], [5.73, 0.96, 37.86], [5.73, 0.96, 35.22], [4.89, 6.86, 35.22], [4.89, 6.84, 32.66], [5.74, 0.98, 32.59], [5.76, 0.9, 30.11], [4.95, 7.01, 30.27]], "relaxed_positions_A": [[3.47, 6.87, 7.01], [1.35, 3.05, 7.12], [3.98, 4.1, 6.73], [1.26, 5.57, 8.91], [2.66, 0.92, 8.87], [7.3, 2.8, 9.06], [5.56, 7.11, 9.12], [4.33, 4.19, 10.32], [8.39, 0.0, 10.61], [4.16, 8.4, 10.3], [0.04, 4.24, 10.3], [2.99, 7.15, 11.74], [1.36, 3.02, 11.66], [5.36, 1.31, 11.66], [7.19, 5.41, 11.73], [7.07, 2.85, 13.8], [1.36, 5.57, 13.8], [5.57, 7.07, 13.8], [2.85, 1.36, 13.8], [0.0, 0.0, 13.8], [4.21, 4.21, 13.8], [5.47, 1.26, 15.9], [7.17, 5.47, 15.9], [2.96, 7.17, 15.9], [1.26, 2.96, 15.9], [0.0, 0.0, 17.26], [4.21, 4.21, 17.26], [0.0, 4.21, 17.26], [4.21, 0.0, 17.26], [7.17, 2.96, 18.62], [5.47, 7.17, 18.62], [1.26, 5.47, 18.62], [2.96, 1.26, 18.62], [2.85, 7.07, 20.73], [5.57, 1.36, 20.73], [1.36, 2.85, 20.73], [7.07, 5.57, 20.73], [4.21, 4.21, 20.73], [0.0, 0.0, 20.73], [1.36, 5.32, 22.93], [3.02, 1.37, 22.86], [7.15, 3.01, 22.77], [5.37, 7.17, 22.77], [4.37, 4.24, 24.05], [8.36, 0.01, 23.94], [4.21, 0.03, 24.21], [8.36, 4.17, 24.26], [2.66, 7.48, 25.54], [0.83, 2.73, 25.79], [5.61, 1.21, 25.47], [7.19, 5.67, 25.41], [1.3, 5.43, 27.26], [3.19, 1.55, 27.29], [4.03, 4.35, 27.21], [2.38, 7.71, 51.01], [1.55, 5.18, 50.92], [1.54, 5.19, 48.5], [2.38, 7.72, 48.58], [2.38, 7.72, 45.91], [1.54, 5.19, 45.91], [1.54, 5.19, 43.27], [2.38, 7.72, 43.27], [2.38, 7.72, 40.64], [1.54, 5.19, 40.64], [1.54, 5.19, 38.0], [2.38, 7.72, 38.0], [2.38, 7.72, 35.36], [1.54, 5.19, 35.36], [1.55, 5.15, 32.66], [2.37, 7.69, 32.6], [2.38, 7.67, 30.23], [1.44, 5.33, 30.15], [4.07, 4.34, 51.01], [3.23, 1.81, 50.92], [3.23, 1.82, 48.5], [4.07, 4.35, 48.58], [4.07, 4.35, 45.91], [3.23, 1.82, 45.91], [3.23, 1.82, 43.27], [4.07, 4.35, 43.27], [4.07, 4.35, 40.64], [3.23, 1.82, 40.64], [3.23, 1.82, 38.0], [4.07, 4.35, 38.0], [4.07, 4.35, 35.36], [3.23, 1.82, 35.36], [3.24, 1.85, 32.66], [4.02, 4.31, 32.72], [4.18, 4.31, 30.0], [3.35, 1.86, 30.15], [7.44, 6.03, 51.01], [6.6, 3.49, 50.92], [6.6, 3.5, 48.5], [7.44, 6.03, 48.58], [7.44, 6.03, 45.91], [6.6, 3.5, 45.91], [6.6, 3.5, 43.27], [7.44, 6.03, 43.27], [7.44, 6.03, 40.64], [6.6, 3.5, 40.64], [6.6, 3.5, 38.0], [7.44, 6.03, 38.0], [7.44, 6.03, 35.36], [6.6, 3.5, 35.36], [6.57, 3.49, 32.72], [7.43, 6.04, 32.63], [7.39, 6.01, 30.18], [6.68, 3.62, 30.35], [0.7, 2.66, 51.01], [8.29, 0.12, 50.92], [8.28, 0.13, 48.5], [0.7, 2.66, 48.58], [0.7, 2.66, 45.91], [8.28, 0.13, 45.91], [8.28, 0.13, 43.27], [0.7, 2.66, 43.27], [0.7, 2.66, 40.64], [8.28, 0.13, 40.64], [8.28, 0.13, 38.0], [0.7, 2.66, 38.0], [0.7, 2.66, 35.36], [8.28, 0.13, 35.36], [8.27, 0.12, 32.71], [0.71, 2.67, 32.57], [0.58, 2.63, 30.14], [8.36, 0.23, 30.31], [5.75, 0.97, 51.01], [4.92, 6.86, 50.92], [4.91, 6.87, 48.5], [5.75, 0.98, 48.58], [5.75, 0.97, 45.91], [4.91, 6.87, 45.91], [4.91, 6.87, 43.27], [5.75, 0.97, 43.27], [5.75, 0.97, 40.64], [4.91, 6.87, 40.64], [4.91, 6.87, 38.0], [5.75, 0.97, 38.0], [5.75, 0.97, 35.36], [4.91, 6.87, 35.36], [4.9, 6.85, 32.73], [5.75, 0.98, 32.62], [5.76, 0.89, 30.15], [4.94, 7.03, 30.36]], "largest_force_eV_per_A": 0.043}, "notes_on_the_results": {"warnings": ["Ba₃TiS₅'s bare levels, and so the dipole, are those of its partly filled plane, and may be far from a real surface's. So may the line-up, where the crystals hardly bond."]}, "run_times": ["structure search with the learned potential PET-MAD and D3 (144 atoms): 191 s on 16 vCPUs (AMD EPYC).", "r²SCAN+rVV10 potentials and edges of a bulk crystal in our DFT code, 2 runs (2 to 18 atoms): 3 to 9 s each on 16 vCPUs (AMD EPYC).", "HSE06 band edges of a bulk crystal in our DFT code, 2 runs (2 to 18 atoms): 4 to 25 s each on 16 vCPUs (AMD EPYC, Intel Xeon).", "r²SCAN+rVV10 relaxation of a slab in our DFT code, 3 runs (54 to 144 atoms): 47 to 621 s each on 16 vCPUs (AMD EPYC).", "r²SCAN+rVV10 single point of a slab in our DFT code, 3 runs (54 to 144 atoms): 52 to 565 s each on 16 vCPUs (AMD EPYC)."]}